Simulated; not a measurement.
{"material": "P4₂/mnm CrO₂(100) on P4₂/mnm TiO₂(100)", "family": "metals on semiconductors and insulators", "design": {"substrate": "TiO2", "film": "CrO2", "fit": 1}, "method": "One abrupt interface between two stoichiometric slabs in vacuum, at 0 K, with the film strained to the substrate. Indices are on the axes of each space group's standard setting. Each crystal was relaxed beforehand in r²SCAN+rVV10 in VASP. The learned potential PET-MAD ranked its faces and endings, and with D3 chose the arrangement, and but for magnetic metals and some other magnets set the film's thinning and inner displacements and each slab's far face, which DFT holds as they are. r²SCAN+rVV10 in our DFT code (PAW, 480 eV, dipole correction) relaxed up to 6 Å on each side of the interface, and the same atoms of each slab alone, for up to three pairs of endings. The values are those of the pair with the highest work of separation less the cost of its two cuts, which is the potential's less what the bare slabs gain in DFT. Band edges are those of the unstrained bulk crystals in HSE06, plus any spin–orbit shift from r²SCAN in VASP, lined up by the atoms' potentials in each slab's middle, and followed to the interface along any field there.", "check_against_measurements": {"summary": "The barriers were compared with published measurements on 249 pairs, whatever face was measured and with a pair's two barriers related by its measured gap, and were 0.45 eV off for electrons and 0.53 for holes (root mean square), with the largest misses on wide gaps. Their differences between two substrates under one metal beat predicting none, though for electrons only narrowly without the gaps of over 5 eV, but those between two metals on one substrate didn't: they were 0.44 eV off against 0.38, though 70% of those measured at 0.2 eV or more had the right sign. The works were compared with those of 62 pairs, mostly from liquid drops on ceramics or glass and then raised by 28% (the median by which the solid metals' calculated surface energies exceed their liquids' measured surface tensions), and were 0.76 J/m² too high on average, most of all on nitrides, SiC and diamond, and their differences were worse than predicting none (1.04 against 0.54 J/m²). The dipole is unchecked. Where two metals' barriers were calculated to differ by 0.65 eV or more, the measured difference was typically a third of that, so a ranking of metals is the calculation's, and may not hold in real contacts. The 25 electron barriers that were calculated at 0.6 eV or less, with 1.5 eV or more for holes, were 0.5 eV too low on average. About a fifth of the library was added after this comparison: most of its magnets, ordered alloys and semimetals, every crystal of over 24 atoms, and those with Pr, Nd or a noble gas. Eleven electron barriers with those metals, seven of them Cr's, were then 0.77 eV off, or 0.43 without Cr on BN, which was 2.2 eV too low. Three more were stopped unfinished.", "properties": {"electron barrier": {"bar": "missed, with an error in a change of substrate of 0.63 eV, against a bar of 0.40 and 1.31 for predicting no change", "least_change_taken_as_resolved": "0.65 eV"}, "hole barrier": {"bar": "missed, with an error in a change of substrate of 0.80 eV, against a bar of 0.40 and 1.71 for predicting no change", "least_change_taken_as_resolved": "0.8 eV"}}, "failed": {"a barrier's change between two metals on one substrate": "an error of 0.44 eV, against a bar of 0.40 and 0.38 for predicting no change", "work of separation": "an error in a change of 1.04 J/m², against a bar of 0.45 and 0.54 for predicting no change"}}, "known_limit": "Against measurements of liquid metals on crystals with a gap, this method's works of separation did worse than predicting no change. They are those of ideal, clean faces, and can be many times the measured ones, above all on diamond, SiC and nitrides.", "warnings": ["r²SCAN often makes a magnetic metal's moments too large, as it may CrO₂'s.", "Nothing tests how far the two crystals would react in time, or whether this interface could be grown. Other faces, endings or oxygen contents can give very different values."], "substrate": {"formula": "TiO2", "space_group": "P4_2/mnm", "lattice_lengths_A": [4.587, 4.587, 2.957], "face": "(100)", "cells_in_the_ending": 1, "outer_planes_before_relaxing": "O, Ti at 0.9 Å, O at 1.8 Å, O at 2.3 Å", "on_the_relaxed_bare_face": "each element's outermost atom lies at a depth of 0.0 Å for O and 1.0 Å for Ti", "hse06_gap_eV": 3.37, "r2scan_rvv10_gap_without_spin_orbit_coupling_eV": 2.21, "spin_orbit_coupling_included": false, "bare_ionisation_energy_eV": 8.38, "bare_electron_affinity_eV": 5.0}, "film": {"formula": "CrO2", "space_group": "P4_2/mnm", "lattice_lengths_A": [4.406, 4.406, 2.914], "face": "(100)", "cells_in_the_ending": 1, "outer_planes_before_relaxing": "O, Cr at 0.9 Å, O at 1.7 Å, O at 2.2 Å", "on_the_relaxed_bare_face": "each element's outermost atom lies at a depth of 0.0 Å for O and 0.9 Å for Cr", "note": "The lattice lengths are the unstrained crystal's, and the bare levels the strained film's.", "bare_work_function_eV": 6.51}, "fit": "1 cell of CrO₂(100) on 1 of TiO₂(100), with [001] along [001], in 13.6 Å² and 42 atoms; the film is strained by +4.1% and +1.5% in the plane and −3.1% along its normal", "values": {"electron_barrier_eV": 2.26, "hole_barrier_eV": 1.11, "work_of_separation_J_per_m2": 2.55, "shortest_distance_across_A": 1.92, "interface_dipole_eV": -0.76}, "standard_errors": {}, "definitions": {"electron_barrier_eV": "The substrate's conduction edge less the Fermi level.", "hole_barrier_eV": "The Fermi level less the substrate's valence edge.", "work_of_separation_J_per_m2": "The energy to part the interface into two relaxed slabs, with the film still strained.", "shortest_distance_across_A": "The shortest distance between an atom of the substrate and one of the film.", "interface_dipole_eV": "How far joining raises the film's levels against the substrate's, from where a common vacuum level puts them."}, "search": ["the learned potential PET-MAD, with D3's dispersion, relaxed 32 placings, and has a work of separation of 3.12 J/m² for this one", "TiO₂ ends, before relaxing and in one cell of its face, in O, Ti at 0.9 Å, O at 1.8 Å, O at 2.3 Å", "CrO₂ ends, before relaxing and in one cell of its face, in O, Cr at 0.9 Å, O at 1.7 Å, O at 2.2 Å", "the potential has no spin, and was given V in place of Cr", "in the search, magnetic CrO₂ kept its bulk's structure throughout"], "other_endings": [], "bonding": "shortest distance across 1.92 Å (Cr–O, the film's atom first); contacts within 1.17 times their covalent radii and 0.7 Å of both atoms' shortest: Cr–O 7.4 per nm² at 1.92 Å, O–Ti 7.4 per nm² at 1.97 Å", "magnetism": ["bulk CrO₂ is ferromagnetic, with 2.3 µB on Cr and 2.0 µB for each formula unit, which came lowest from 7 collinear starts in VASP's r²SCAN before it was relaxed, by 91 meV for each magnetic atom; longer and non-collinear orders weren't tried, and the real crystal's may differ", "in our DFT code's spheres, which differ from VASP's, its magnetic atoms nearest the interface have 1.8 µB on Cr, against 1.6 µB on Cr at the bare face; inside the slab they have 1.9 µB on Cr", "with spins started as in the bulk, the joined cell has 12.0 µB, and its parts 12.0"], "moments_of_the_structures_atoms_bohr_magnetons": [0.0, -0.0, 0.0, 0.0, -0.0, 0.0, 0.0, -0.0, 0.0, 0.0, -0.0, 0.0, -0.0, 0.0, -0.0, -0.0, 0.0, -0.0, -0.0, 0.0, -0.0, -0.01, 0.03, -0.03, -0.36, 1.99, -0.1, -0.12, 1.88, -0.14, -0.14, 1.87, -0.13, -0.13, 1.86, -0.12, -0.13, 1.88, -0.15, -0.16, 1.8, -0.05], "structure": {"cell_A": [[2.957, 0.0, 0.0], [0.0, 4.587, 0.0], [0.0, 0.0, 44.8]], "symbols": "O Ti O O Ti O O Ti O O Ti O O Ti O O Ti O O Ti O O Ti O O Cr O O Cr O O Cr O O Cr O O Cr O O Cr O", "substrate_atoms": 24, "positions_from_the_learned_potential_A": [[2.96, 1.71, 7.02], [1.48, 2.21, 8.0], [0.0, 3.41, 8.78], [1.48, 1.0, 9.36], [2.95, 4.55, 10.24], [1.48, 3.74, 11.13], [0.0, 1.45, 11.65], [1.48, 2.29, 12.55], [0.0, 3.19, 13.45], [1.48, 0.9, 13.95], [0.0, 0.0, 14.84], [1.48, 3.69, 15.74], [0.0, 1.4, 16.24], [1.48, 2.29, 17.14], [0.0, 3.19, 18.04], [1.48, 0.9, 18.53], [0.0, 0.0, 19.43], [1.48, 3.69, 20.35], [0.0, 1.4, 20.85], [1.48, 2.31, 21.71], [0.0, 3.19, 22.63], [1.48, 0.9, 23.14], [2.95, 0.0, 23.99], [1.48, 3.68, 24.92], [1.48, 3.7, 37.78], [0.0, 0.02, 36.94], [1.48, 0.92, 36.09], [0.0, 3.22, 35.64], [1.48, 2.31, 34.8], [0.0, 1.41, 33.96], [1.48, 3.7, 33.51], [0.0, 0.02, 32.67], [1.48, 0.92, 31.82], [0.0, 3.22, 31.37], [1.48, 2.31, 30.53], [0.0, 1.41, 29.69], [1.48, 3.7, 29.24], [0.0, 0.02, 28.39], [1.48, 0.92, 27.55], [0.0, 3.22, 27.1], [1.48, 2.31, 26.26], [0.0, 1.41, 25.42]], "relaxed_positions_A": [[2.96, 1.71, 7.02], [1.48, 2.21, 8.0], [0.0, 3.41, 8.78], [1.48, 1.0, 9.36], [2.95, 4.55, 10.24], [1.48, 3.74, 11.13], [0.0, 1.45, 11.65], [1.48, 2.29, 12.55], [0.0, 3.19, 13.45], [1.48, 0.9, 13.95], [0.0, 0.0, 14.84], [1.48, 3.69, 15.74], [0.0, 1.4, 16.24], [1.48, 2.29, 17.14], [0.0, 3.19, 18.04], [1.48, 0.9, 18.53], [0.0, 0.0, 19.43], [1.48, 3.69, 20.33], [0.0, 1.39, 20.82], [1.48, 2.3, 21.72], [0.0, 3.18, 22.62], [1.48, 0.88, 23.11], [2.95, 0.01, 24.01], [1.48, 3.71, 24.93], [1.48, 3.68, 37.7], [0.0, 0.0, 36.85], [1.48, 0.91, 36.01], [0.0, 3.2, 35.56], [1.48, 2.3, 34.72], [0.0, 1.39, 33.88], [1.48, 3.68, 33.43], [0.0, 0.0, 32.58], [1.48, 0.91, 31.74], [0.0, 3.2, 31.29], [1.48, 2.32, 30.45], [0.0, 1.45, 29.58], [1.48, 3.74, 29.2], [0.0, 0.01, 28.33], [1.48, 0.87, 27.46], [0.0, 3.16, 27.09], [1.48, 2.29, 26.23], [0.0, 1.46, 25.34]], "largest_force_eV_per_A": 0.029}, "run_times": ["structure search with the learned potential PET-MAD and D3 (42 atoms): 117 s on 16 vCPUs (AMD EPYC).", "r²SCAN+rVV10 potentials and edges of a bulk crystal in our DFT code (6 atoms): 4 s on 16 vCPUs (AMD EPYC).", "HSE06 band edges of a bulk crystal in our DFT code (6 atoms): 6 s on 16 vCPUs (AMD EPYC).", "r²SCAN+rVV10 relaxation of a slab in our DFT code, 3 runs (18 to 42 atoms): 27 to 487 s each on 16 vCPUs (Intel Xeon).", "r²SCAN+rVV10 single point of a slab in our DFT code, 3 runs (18 to 42 atoms): 40 to 193 s each on 16 vCPUs (Intel Xeon)."]}